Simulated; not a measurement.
{"reaction": "IrCl3 + SiH4 → Ir(SiH3)Cl2 + HCl", "what": "Silylation in the gas: the SiH3 of SiH4 takes the place of Cl on Ir, and that leaves with its H.", "about": "One reaction of two uncharged molecules in the gas. The first is a precursor for atomic layer or chemical vapour deposition, a fragment of one or the product of its earlier exchanges, and the other a co-reactant, etchant, by-product or radical that it may meet. Such reactions run where doses overlap, and are only analogues of those on a surface. The reaction was listed by rule, so the same pair may react faster in another way, and its molecules may never have been made. Each is taken as a monomer, though some, such as BH3 and many of Al's, dimerise. Formulas show which atoms are joined, and no multiple bonds.", "method": {"program": "PySCF 2.15.1, in Gaussian basis sets with density fitting. Elements beyond Kr have scalar-relativistic core potentials, and lighter ones no relativity.", "search": "The learned potential OrbMol-v2 searched each molecule's shapes, conformers and spins. It sought the path from random guesses with the bonds half made, and by drawing the free molecules together, and followed each saddle down on both sides. Isomers of one complex are taken to interconvert freely.", "structures": "The lowest few forms of each molecule and the lowest path's saddles were relaxed in ωB97X-D3(BJ), in def2-TZVP with def2-SVP on C and H. So were that path's intermediates, and the reactants' complex and the deepest one where the potential binds them by over 34 kJ/mol, in one whole spin. That functional also gave the harmonic vibrations (by finite differences), the dipoles, the Mayer bond orders and the Hirshfeld charges, whose free atoms are spherical, spin-restricted Hartree–Fock ones.", "energies": "Single points on those structures in def2-TZVPD, with no counterpoise correction. ωB97M-V is the main method, and each molecule has the spin that is lowest in it. Open shells are unrestricted, and so is a singlet saddle, pair's complex or molecule with a partly filled d shell, where ωB97X-D3(BJ) finds that lower. Those states were tested for stability only in that functional, from which the others start. The d⁰ molecules of Cr, Ru and Os were tested too, unless a doubt says otherwise, but are taken as open shells only where all four functionals prefer that by 8 kJ/mol or more, since exact exchange favours it. Other singlet molecules are restricted and untested. r²SCAN has no exact exchange, and usually puts barriers too low. Spin–orbit coupling is left out, but for the levels of free O, OH and halogen atoms, which are from separate first-order PBE0 runs in our DFT code.", "CCSD(T)": "On restricted Hartree–Fock orbitals with a frozen core, in def2-TZVPP, plus MP2's change on going to def2-QZVPP. It isn't extrapolated to a complete basis. Transition metals' outer s and p shells, and the d shells of Ga to Br and In to I, are correlated in these valence bases with no counterpoise correction, which overbinds their saddles and complexes (by up to 26 kJ/mol, or 39%, in a few tests in MP2).", "thermal_terms": "Ideal gases at 1 bar, of rigid rotors with unscaled harmonic vibrations, each in one conformer. The entropy of modes under about 100 cm⁻¹ is damped by Grimme's formula. All the methods share these terms.", "rates": "Transition-state theory from the free reactants over each saddle, with Eckart's tunnelling. That is in series with their meeting, as hard spheres 5 Å across, and with the products' parting, by detailed balance with such a meeting (or for a single product, with its falling apart at kT/h). They're forward rates, in the limit of high pressure, with any complex in a steady state. An error of 10 kJ/mol changes one eightfold at 300 °C. The shared entropies' error can be tenfold too, and isn't in the spread."}, "known_errors": ["Against measurements on small molecules, ωB97M-V missed three of our five marks. Its reaction enthalpies are off by 7 kJ/mol on average (8%) in 27 cases with no transition metal, which passed, and by 20 (24%) in 14 with one, which missed. Its 16 rates of abstraction are off threefold on average, which passed. Its 12 other rates are off twentyfold, and their changes between like cases by 106%, which missed. The worst are its only two of transition metals: Ti(NMe2)4 with NH3 is ten million times too slow, for no known reason, and Fe(CO)4 with H2, which changes spin, 20,000 times too fast. Its 20 activation energies are off by 7 kJ/mol (42%), which missed. In that order CCSD(T), which lacks that Ti case, is off by 6%, 16%, elevenfold, eightfold and 21%. Four more cases have no calculated rate. Nearly all the rates are of silanes and germanes, and none is of Mo, W, Ru, Rh or Ir, nor of an exchange between centres, a silylation, an addition to an oxo or a transfer of O.", "In 47 random cases with a rate, most of them small, a separate search from other random starts gave one over ten times higher in 1 (2%), by 300,000 times, and over ten times lower in 2.", "DFT refines only the potential's lowest saddle for a stage, unless that fails. "], "molecules": {"IrCl3": {"spin": "triplet", "other_spins_over_it_kJ_mol": {"singlet": {"ωB97M-V": 14.1, "PW6B95-D3(BJ)": 18.3, "PBE0-D3(BJ)": 24.4, "r²SCAN-D4": 32.8}}, "reacting_bonds": ["Ir–Cl 2.18 Å, order 1.14"], "charges_e": ["Ir +0.28"], "dipole_D": 1.08, "symmetry_number": 2}, "SiH4": {"spin": "singlet", "reacting_bonds": ["H–Si 1.48 Å, order 0.96"], "dipole_D": 0.0, "symmetry_number": 12}, "Ir(SiH3)Cl2": {"spin": "triplet", "other_spins_over_it_kJ_mol": {"singlet, as one determinant that mixes spins (⟨S²⟩ is 0.87 in ωB97M-V), so the pure spin's gap can be twice this": {"ωB97M-V": 23.1, "PBE0-D3(BJ)": 21.8, "r²SCAN-D4": 24.1}}, "reacting_bonds": ["Ir–Si 2.34 Å, order 1.03"], "charges_e": ["Ir +0.16"], "dipole_D": 0.5, "symmetry_number": 1}, "HCl": {"spin": "singlet", "reacting_bonds": ["H–Cl 1.28 Å, order 0.99"], "dipole_D": 1.26, "symmetry_number": 1}}, "reaction_enthalpy_at_298_K_kJ_mol": {"ωB97M-V": -94.1, "PW6B95-D3(BJ)": -86.5, "PBE0-D3(BJ)": -89.9, "r²SCAN-D4": -80.6, "CCSD(T)": -88.9, "range": "13.5 kJ/mol, 15% of their mean size", "signs": "agree"}, "of_which_zero_point_kJ_mol": -0.5, "reaction_entropy_at_298_K_J_mol_K": 9.2, "ωB97M-V_reaction_free_energy_at_1_bar_kJ_mol": {"100 °C": -97.4, "200 °C": -98.3, "300 °C": -99.3, "400 °C": -100.4}, "paths": [{"whole_spin": "triplet", "tries": 192, "path": "The lowest found. A lower one may exist.", "stages": [{"saddle_between": "the reactants' complex and an intermediate that of the reacting bonds has only the old Ir–Cl and the new Ir–Si, by descents in DFT", "imaginary_mode_cm-1": "175i", "enthalpy_over_the_free_reactants_at_298_K_kJ_mol": {"ωB97M-V": -86.0, "PW6B95-D3(BJ)": -89.7, "PBE0-D3(BJ)": -101.6, "r²SCAN-D4": -109.4, "CCSD(T)": -86.8, "range": "23.4 kJ/mol, 25% of their mean size", "signs": "agree"}, "of_which_zero_point_kJ_mol": 5.8, "entropy_at_298_K_J_mol_K": -146.1, "parting": ["Ir–Cl 2.23 Å, order 1.04", "H–Si 1.86 Å, order 0.31"], "forming": ["Ir–Si 2.40 Å, order 0.75", "H–Cl 2.54 Å, order 0.00"], "other_bonds_between_the_two": ["Ir–H 1.63 Å, order 0.59"], "charge_on_the_first_reactants_atoms_e": -0.13, "spin_on_them": 1.98, "structure_Å": "Ir 0.00 0.00 0.00; Cl 1.41 0.74 1.57; Cl -1.65 0.01 -1.51; Cl 1.52 -0.74 -1.49; Si -0.90 -1.40 1.73; H -2.16 -2.00 1.25; H -1.07 -0.78 3.06; H -1.27 0.27 0.99; H 0.19 -2.40 1.76"}, {"saddle_between": "an intermediate that of the reacting bonds has only the old Ir–Cl and the new Ir–Si and the products' complex, by descents in DFT", "imaginary_mode_cm-1": "683i", "enthalpy_over_the_free_reactants_at_298_K_kJ_mol": {"ωB97M-V": -45.2, "PW6B95-D3(BJ)": -45.2, "PBE0-D3(BJ)": -61.4, "r²SCAN-D4": -63.2, "CCSD(T)": -50.3, "range": "18.0 kJ/mol, 34% of their mean size", "signs": "agree"}, "of_which_zero_point_kJ_mol": -1.2, "entropy_at_298_K_J_mol_K": -135.0, "parting": ["Ir–Cl 2.44 Å, order 0.65", "H–Si 2.40 Å, order 0.09"], "forming": ["Ir–Si 2.34 Å, order 0.96", "H–Cl 1.64 Å, order 0.39"], "other_bonds_between_the_two": ["Ir–H 1.63 Å, order 0.52"], "charge_on_the_first_reactants_atoms_e": -0.15, "spin_on_them": 1.97, "structure_Å": "Ir 0.00 0.00 0.00; Cl -1.12 -1.87 0.50; Cl -0.13 2.14 -0.66; Cl 2.26 -0.31 0.87; Si -0.22 -0.60 -2.26; H 0.69 0.24 -3.08; H 0.13 -2.03 -2.42; H -1.64 -0.35 -2.61; H 1.45 -0.52 -0.54"}], "lowest_complexes_found": [{"what": "the reactants' complex", "enthalpy_over_the_free_reactants_at_298_K_kJ_mol": {"ωB97M-V": -98.2, "PW6B95-D3(BJ)": -104.8, "PBE0-D3(BJ)": -117.3, "r²SCAN-D4": -125.8, "range": "27.6 kJ/mol, 25% of their mean size", "signs": "agree"}, "entropy_at_298_K_J_mol_K": -141.3, "parting": ["Ir–Cl 2.22 Å, order 1.02", "H–Si 1.86 Å, order 0.32"], "forming": ["Ir–Si 2.45 Å, order 0.68", "H–Cl 2.63 Å, order 0.00"], "other_bonds_between_the_two": ["Ir–H 1.62 Å, order 0.59"], "charge_on_the_first_reactants_atoms_e": -0.1, "spin_on_them": 2.02}, {"what": "an intermediate that of the reacting bonds has only the old Ir–Cl and the new Ir–Si", "enthalpy_over_the_free_reactants_at_298_K_kJ_mol": {"ωB97M-V": -93.5, "PBE0-D3(BJ)": -106.8, "r²SCAN-D4": -112.4, "range": "18.9 kJ/mol, 18% of their mean size", "signs": "agree"}, "entropy_at_298_K_J_mol_K": -133.8, "parting": ["Ir–Cl 2.24 Å, order 0.99", "H–Si 2.08 Å, order 0.18"], "forming": ["Ir–Si 2.38 Å, order 0.83", "H–Cl 2.57 Å, order 0.02"], "other_bonds_between_the_two": ["Ir–H 1.58 Å, order 0.72"], "charge_on_the_first_reactants_atoms_e": -0.14, "spin_on_them": 1.96}]}], "rates": {"°C": [100, 200, 300, 400], "log10_rate_constant_cm3_per_molecule_and_s": {"ωB97M-V": [-9.4, -9.4, -9.5, -9.7], "PW6B95-D3(BJ)": [-9.4, -9.4, -9.5, -9.7], "PBE0-D3(BJ)": [-9.4, -9.3, -9.3, -9.3], "r²SCAN-D4": [-9.4, -9.3, -9.3, -9.3], "CCSD(T)": [-9.4, -9.3, -9.4, -9.5], "range": [0.0, 0.1, 0.2, 0.4]}, "ωB97M-V_log10_chance_per_collision": [0.0, 0.0, -0.2, -0.5], "ωB97M-V_limited_at_300_°C_by": "the reactants' meeting, so this is only a ceiling, and the need to line up can make the real rate far lower", "ωB97M-V_tunnelling_factor_at_the_highest_saddle": [1.0, 1.0, 1.0, 1.0]}, "doubts": ["An open 5d shell has strong spin–orbit coupling, which is left out, and can move these energies by tens of kJ/mol.", "Some of these results are doubtful; see the notes after them."], "notes_on_the_results": {"doubts": ["CCSD(T) is unsure for Ir(SiH3)Cl2, whose T1 diagnostic is 0.064.", "CCSD(T) is unsure for the triplet saddle, whose T1 diagnostic is 0.053.", "A complex didn't converge in PW6B95-D3(BJ).", "Its highest saddle lies below the free reactants in electronic energy, where transition-state theory overstates the rate. No barrier was sought on the way into the complex before it."]}, "run_times": ["search over shapes, conformers and spins, with the learned potential OrbMol-v2, 4 runs (2 to 7 atoms): 10 to 23 s each on 4 vCPUs (AMD EPYC, Intel Xeon).", "ωB97X-D3(BJ) relaxations and vibrations, and single points in four functionals, in PySCF, 2 runs (4 to 7 atoms): 2,132 to 2,136 s each on 16 vCPUs (AMD EPYC).", "ωB97X-D3(BJ) relaxations and vibrations, and single points in four functionals, in PySCF, 2 runs (2 to 5 atoms): 8 to 24 s each on 4 vCPUs (AMD EPYC).", "search for a reaction's path, with the learned potential OrbMol-v2, 2 runs (9 atoms): 146 to 362 s each on 16 vCPUs (AMD EPYC).", "ωB97X-D3(BJ) saddle search and vibrations, and single points in four functionals, in PySCF, 2 runs (9 atoms): 1,492 to 2,627 s each on 8 vCPUs (AMD EPYC, Intel Xeon).", "ωB97X-D3(BJ) relaxation of a complex, its vibrations, and single points in four functionals, in PySCF, 2 runs (9 atoms): 1,180 to 1,816 s each on 8 vCPUs (AMD EPYC).", "CCSD(T) in a triple-zeta basis, and MP2 in that and a quadruple-zeta one, in PySCF, 3 runs (7 to 9 atoms): 2,750 to 6,944 s each on 16 vCPUs (AMD EPYC, Intel Xeon).", "CCSD(T) in a triple-zeta basis, and MP2 in that and a quadruple-zeta one, in PySCF (4 atoms): 628 s on 8 vCPUs (AMD EPYC).", "CCSD(T) in a triple-zeta basis, and MP2 in that and a quadruple-zeta one, in PySCF, 2 runs (2 to 5 atoms): 4 to 38 s each on 4 vCPUs (AMD EPYC)."]}